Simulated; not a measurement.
{"material": "P31c Si₃N₄(10-10) on Pnma YCrO₃(001)", "family": "junctions of semiconductors and insulators", "design": {"substrate": "YCrO3", "film": "Si3N4 P31c", "fit": 1}, "method": "One abrupt interface between two stoichiometric slabs in vacuum, at 0 K, with the film strained to the substrate. Indices are on the axes of each space group's standard setting. Each crystal was relaxed beforehand in r²SCAN+rVV10 in VASP. The learned potential PET-MAD ranked its faces and endings, and with D3 chose the arrangement, and but for magnetic metals and some other magnets set the film's thinning and inner displacements and each slab's far face, which DFT holds as they are. r²SCAN+rVV10 in our DFT code (PAW, 480 eV, dipole correction) relaxed up to 6 Å on each side of the interface, and the same atoms of each slab alone, for up to three pairs of endings. The values are those of the pair with the highest work of separation less the cost of its two cuts, which is the potential's less what the bare slabs gain in DFT. Band edges are those of the unstrained bulk crystals in HSE06, plus any spin–orbit shift from r²SCAN in VASP, lined up by the atoms' potentials in each slab's middle, and followed to the interface along any field there.", "check_against_measurements": {"summary": "The valence offsets were compared with published measurements on 103 pairs, whatever face was measured, and the conduction offsets on 40, many of them derived from measured gaps. They were 0.91 and 0.93 eV off (root mean square). Half of the valence offsets were within 0.38 eV, but 19 missed by over 1 eV, and the worst by 3.9 eV. Sorted afterwards, those with a face that is said to be made neutral by a partly filled plane, or with a warning of a field, did no better than predicting no change, and those with a gap of over 6 eV were about 1.2 eV off. The work and the dipole are unchecked. About a fifth of the library was added after this comparison: most of its magnets, ordered alloys and semimetals, every crystal of over 24 atoms, and those with Pr, Nd or a noble gas.", "properties": {"valence offset": {"bar": "missed, with a mean error in a change of 0.92 eV, against a bar of 0.35 and 1.76 for predicting no change", "least_change_taken_as_resolved": "0.95 eV"}, "conduction offset": {"bar": "missed, with a mean error in a change of 0.70 eV, against a bar of 0.35 and 1.42 for predicting no change", "least_change_taken_as_resolved": "0.95 eV"}}}, "warnings": ["HSE06 can miss a magnet's gap by over 1 eV. It makes those of iron(III)'s and chromium(III)'s oxides too wide, and those of manganese(II)'s compounds too narrow.", "Only those faces of Si₃N₄ that have small cells were tried, so it may have one of lower energy.", "Nothing tests how far the two crystals would react in time, or whether this interface could be grown. Other faces, endings or oxygen contents can give very different values."], "caution": "Some of these results are doubtful; see the notes after them.", "substrate": {"formula": "YCrO3", "space_group": "Pnma", "lattice_lengths_A": [5.527, 7.524, 5.227], "face": "(001)", "cells_in_the_ending": 1, "outer_planes_before_relaxing": "O₂, O at 0.5 Å, Y₂Cr₂ at 1.0 Å, O at 1.6 Å", "on_the_relaxed_bare_face": "each element's outermost atom lies at a depth of 0.0 Å for O, 0.8 Å for Y and 0.9 Å for Cr", "space_group_note": "The group is that without the spins. The cell was relaxed in a magnetic order of lower symmetry.", "hse06_gap_eV": 4.43, "r2scan_rvv10_gap_without_spin_orbit_coupling_eV": 2.53, "spin_orbit_coupling_included": false, "bare_ionisation_energy_eV": 6.21, "bare_electron_affinity_eV": 1.77}, "film": {"formula": "Si3N4", "space_group": "P31c", "lattice_lengths_A": [7.744, 7.744, 5.614], "face": "(10-10)", "cells_in_the_ending": 1, "outer_planes_before_relaxing": "N₂, Si₂N at 0.5 Å, Si at 1.1 Å, Si at 1.7 Å (the cut goes through a plane of N₄, and leaves it partly filled, with N₂)", "on_the_relaxed_bare_face": "each element's outermost atom lies at a depth of 0.0 Å for N and 0.7 Å for Si", "note": "The lattice lengths are the unstrained crystal's, and the bare levels the strained film's.", "hse06_gap_eV": 6.14, "r2scan_rvv10_gap_without_spin_orbit_coupling_eV": 5.31, "spin_orbit_coupling_included": false, "bare_ionisation_energy_eV": 8.32, "bare_electron_affinity_eV": 2.17}, "fit": "1 cell of Si₃N₄(10-10) on 1 of YCrO₃(001), with [0001] along [100], in 41.6 Å² and 154 atoms; the film is strained by −1.5% and −2.9% in the plane and +1.5% along its normal", "values": {"valence_offset_eV": 1.14, "conduction_offset_eV": 2.85, "work_of_separation_J_per_m2": 4.32, "shortest_distance_across_A": 1.67, "interface_dipole_eV": 3.25, "alignment": "staggered (type II), with the lower conduction edge in YCrO₃ and the higher valence edge in Si₃N₄"}, "standard_errors": {}, "definitions": {"valence_offset_eV": "The film's valence edge less the substrate's.", "conduction_offset_eV": "The film's conduction edge less the substrate's.", "work_of_separation_J_per_m2": "The energy to part the interface into two relaxed slabs, with the film still strained.", "shortest_distance_across_A": "The shortest distance between an atom of the substrate and one of the film.", "interface_dipole_eV": "How far joining raises the film's levels against the substrate's, from where a common vacuum level puts them."}, "search": ["the learned potential PET-MAD, with D3's dispersion, relaxed 32 placings of 2 pairs of endings, and has a work of separation of 4.25 J/m² for this one", "YCrO₃ ends, before relaxing and in one cell of its face, in O₂, O at 0.5 Å, Y₂Cr₂ at 1.0 Å, O at 1.6 Å", "Si₃N₄ ends, before relaxing and in one cell of its face, in N₂, Si₂N at 0.5 Å, Si at 1.1 Å, Si at 1.7 Å (the cut goes through a plane of N₄, and leaves it partly filled, with N₂)", "the potential has no spin, and was given Ga in place of Cr"], "other_endings": [], "bonding": "shortest distance across 1.67 Å (Si–O, the film's atom first); contacts within 1.17 times their covalent radii and 0.7 Å of both atoms' shortest: Si–O 7.2 per nm² at 1.67–1.72 Å, N–Cr 4.8 per nm² at 1.89–2.03 Å, N–Y 7.2 per nm² at 2.12–2.48 Å, Si–Y 2.4 per nm² at 2.99 Å", "magnetism": ["bulk YCrO₃ is antiferromagnetic, with 2.8 µB on Cr, which came lowest from 4 collinear starts in VASP's r²SCAN before it was relaxed, by 7 meV for each magnetic atom; longer and non-collinear orders weren't tried, and the real crystal's may differ", "in our DFT code's spheres, which differ from VASP's, its magnetic atoms nearest the interface have 2.3 to 2.4 µB on Cr, against 2.2 µB on Cr at the bare face; inside the slab they have 2.3 µB on Cr", "YCrO₃'s cells are counted as magnetic ones, and its slab's moments needn't cancel", "YCrO₃'s edges leave out spin–orbit coupling", "with spins started as in the bulk, the joined cell has 0.0 µB, and its parts 0.0"], "moments_of_the_structures_atoms_bohr_magnetons": [-0.03, 0.03, -0.0, -0.0, 2.25, -2.25, 0.0, -0.0, 0.0, -0.0, 0.0, -0.0, -0.0, 0.0, -2.32, 2.32, -0.0, 0.0, 0.0, -0.0, -0.0, 0.0, -0.0, -0.0, 2.33, -2.33, -0.0, -0.0, 0.0, -0.0, 0.0, -0.0, -0.0, 0.0, -2.33, 2.33, -0.0, -0.0, -0.0, 0.0, 0.0, -0.0, 0.0, -0.0, 2.33, -2.33, -0.0, 0.0, 0.0, 0.0, 0.0, 0.0, 0.0, -0.0, -2.31, 2.31, -0.0, -0.0, -0.02, -0.01, 0.02, -0.01, -0.02, -0.0, 2.36, -2.27, 0.0, -0.0, -0.01, 0.01, 0.0, 0.0, 0.0, 0.0, -0.0, 0.0, 0.0, 0.0, 0.0, 0.0, -0.0, -0.0, 0.0, -0.0, 0.0, 0.0, 0.0, 0.0, 0.0, 0.0, 0.0, 0.0, 0.0, -0.0, -0.0, -0.0, -0.0, -0.0, -0.0, 0.0, 0.0, -0.0, -0.0, -0.0, -0.0, 0.0, 0.0, -0.0, -0.0, -0.0, -0.0, -0.0, 0.0, 0.0, -0.0, -0.0, -0.0, -0.0, 0.0, -0.0, 0.0, 0.0, -0.0, 0.0, -0.0, -0.0, 0.0, 0.0, 0.0, 0.0, -0.0, -0.0, 0.0, -0.0, -0.0, 0.0, -0.0, -0.0, -0.0, 0.0, 0.0, 0.0, -0.0, -0.0, 0.0, -0.0, -0.0, -0.0, -0.0, -0.0, 0.0, -0.01, -0.0, -0.0], "structure": {"cell_A": [[5.527, 0.0, 0.0], [0.0, 7.524, 0.0], [0.0, 0.0, 51.84]], "symbols": "O O O Y Cr Cr Y O O O O O O Y Cr Cr Y O O O O O O Y Cr Cr Y O O O O O O Y Cr Cr Y O O O O O O Y Cr Cr Y O O O O O O Y Cr Cr Y O O O O O O Y Cr Cr Y O O O N N N Si Si Si Si N N N N N Si Si Si Si N N N N N Si Si Si Si N N N N N N Si Si Si Si N N N N N Si Si Si Si N N N N N Si Si Si Si N N N N N N Si Si Si Si N N N N N Si Si Si Si N N N N N Si Si Si Si N N N", "substrate_atoms": 70, "positions_from_the_learned_potential_A": [[1.85, 3.59, 6.66], [1.85, 0.17, 6.66], [0.12, 5.64, 7.07], [2.95, 1.88, 7.45], [0.18, 7.49, 7.56], [0.18, 3.79, 7.56], [2.45, 5.64, 7.47], [5.23, 1.88, 7.73], [3.91, 4.14, 8.52], [3.91, 7.14, 8.52], [1.08, 4.11, 9.23], [1.08, 7.18, 9.23], [2.55, 1.88, 9.59], [5.15, 5.64, 10.0], [2.78, 7.52, 10.14], [2.78, 3.77, 10.14], [0.35, 1.88, 10.23], [2.97, 5.64, 10.69], [4.42, 3.33, 11.17], [4.43, 0.43, 11.17], [1.67, 3.35, 11.76], [1.67, 0.41, 11.76], [0.2, 5.64, 12.21], [3.14, 1.88, 12.67], [0.0, 0.0, 12.77], [0.0, 3.76, 12.77], [2.39, 5.64, 12.86], [5.33, 1.88, 13.32], [3.86, 4.17, 13.77], [3.86, 7.12, 13.77], [1.1, 4.17, 14.37], [1.1, 7.12, 14.37], [2.57, 1.88, 14.82], [5.15, 5.64, 15.28], [2.76, 0.0, 15.38], [2.76, 3.76, 15.38], [0.38, 1.88, 15.47], [2.96, 5.64, 15.94], [4.43, 3.35, 16.39], [4.43, 0.41, 16.39], [1.67, 3.35, 16.99], [1.67, 0.41, 16.99], [0.2, 5.64, 17.44], [3.14, 1.88, 17.9], [0.0, 0.0, 17.99], [0.0, 3.76, 17.99], [2.39, 5.64, 18.09], [5.33, 1.88, 18.55], [3.85, 4.16, 19.05], [3.85, 7.12, 19.03], [1.05, 4.18, 19.6], [1.08, 7.13, 19.59], [2.59, 1.87, 20.1], [5.14, 5.69, 20.5], [2.74, 7.5, 20.63], [2.7, 3.76, 20.58], [0.36, 1.86, 20.76], [2.93, 5.63, 21.13], [4.42, 3.35, 21.8], [4.44, 0.4, 21.7], [1.67, 3.36, 22.18], [1.59, 0.38, 22.22], [0.07, 5.66, 22.65], [3.14, 1.81, 22.97], [5.49, 7.41, 23.51], [5.25, 3.95, 23.36], [2.32, 5.42, 23.26], [5.27, 1.76, 24.16], [3.68, 4.17, 24.62], [3.69, 7.02, 24.25], [2.43, 0.11, 44.64], [4.53, 5.51, 45.18], [3.73, 2.76, 45.05], [4.64, 3.98, 44.51], [3.43, 6.32, 44.32], [3.47, 1.51, 44.02], [1.1, 0.49, 43.37], [5.04, 1.23, 43.13], [2.22, 1.66, 42.81], [5.42, 3.95, 42.95], [3.66, 6.05, 42.65], [0.99, 6.58, 42.41], [5.22, 5.48, 42.16], [5.24, 2.55, 41.9], [2.44, 6.38, 41.51], [2.46, 1.78, 41.15], [3.8, 2.81, 40.92], [0.92, 2.33, 40.62], [2.79, 0.2, 40.53], [5.01, 5.16, 40.47], [2.24, 5.12, 40.38], [3.64, 4.24, 39.98], [0.82, 5.24, 39.42], [0.82, 2.37, 38.87], [2.48, 7.49, 38.86], [0.96, 6.72, 38.58], [2.23, 1.57, 38.3], [3.58, 3.97, 38.27], [0.81, 3.97, 38.27], [4.99, 1.57, 38.24], [3.72, 6.72, 37.97], [5.24, 7.49, 37.68], [3.59, 2.37, 37.67], [3.58, 5.24, 37.13], [0.83, 4.26, 36.57], [4.97, 5.14, 36.12], [2.22, 5.16, 36.1], [0.02, 0.17, 35.99], [3.69, 2.3, 35.94], [0.94, 2.83, 35.62], [5.2, 1.72, 35.33], [5.21, 6.38, 34.94], [2.44, 2.62, 34.79], [2.44, 5.48, 34.41], [3.7, 6.59, 34.11], [0.92, 6.06, 33.8], [2.79, 3.94, 33.74], [4.98, 1.39, 33.64], [2.21, 1.38, 33.62], [3.59, 0.49, 33.17], [0.82, 1.48, 32.61], [0.82, 6.13, 32.07], [2.48, 3.73, 32.06], [0.96, 2.96, 31.77], [2.23, 5.33, 31.5], [3.58, 0.2, 31.47], [0.81, 0.21, 31.46], [4.99, 5.33, 31.44], [3.72, 2.96, 31.16], [5.24, 3.73, 30.88], [3.59, 6.13, 30.86], [3.56, 1.48, 30.32], [0.82, 0.5, 29.76], [4.94, 1.36, 29.32], [2.2, 1.42, 29.29], [0.03, 3.93, 29.19], [3.7, 6.04, 29.16], [0.96, 6.58, 28.83], [5.21, 5.47, 28.53], [5.17, 2.61, 28.15], [2.47, 6.36, 28.02], [2.43, 1.72, 27.57], [3.7, 2.85, 27.28], [0.85, 2.2, 27.01], [2.89, 0.15, 27.02], [4.97, 5.22, 26.84], [2.24, 5.11, 26.85], [3.62, 4.27, 26.29], [0.84, 5.3, 25.88], [0.88, 2.35, 25.28], [2.58, 0.08, 25.34], [1.15, 6.7, 24.93], [2.34, 1.67, 24.94], [0.89, 3.99, 24.79]], "relaxed_positions_A": [[1.85, 3.59, 6.66], [1.85, 0.17, 6.66], [0.12, 5.64, 7.07], [2.95, 1.88, 7.45], [0.18, 7.49, 7.56], [0.18, 3.79, 7.56], [2.45, 5.64, 7.47], [5.23, 1.88, 7.73], [3.91, 4.14, 8.52], [3.91, 7.14, 8.52], [1.08, 4.11, 9.23], [1.08, 7.18, 9.23], [2.55, 1.88, 9.59], [5.15, 5.64, 10.0], [2.78, 7.52, 10.14], [2.78, 3.77, 10.14], [0.35, 1.88, 10.23], [2.97, 5.64, 10.69], [4.42, 3.33, 11.17], [4.43, 0.43, 11.17], [1.67, 3.35, 11.76], [1.67, 0.41, 11.76], [0.2, 5.64, 12.21], [3.14, 1.88, 12.67], [0.0, 0.0, 12.77], [0.0, 3.76, 12.77], [2.39, 5.64, 12.86], [5.33, 1.88, 13.32], [3.86, 4.17, 13.77], [3.86, 7.12, 13.77], [1.1, 4.17, 14.37], [1.1, 7.12, 14.37], [2.57, 1.88, 14.82], [5.15, 5.64, 15.28], [2.76, 0.0, 15.38], [2.76, 3.76, 15.38], [0.38, 1.88, 15.47], [2.96, 5.64, 15.94], [4.43, 3.35, 16.39], [4.43, 0.41, 16.39], [1.67, 3.35, 16.99], [1.67, 0.41, 16.99], [0.2, 5.64, 17.44], [3.14, 1.88, 17.9], [0.0, 0.0, 17.99], [0.0, 3.76, 17.99], [2.39, 5.64, 18.09], [5.33, 1.88, 18.55], [3.86, 4.15, 18.99], [3.86, 7.12, 19.0], [1.08, 4.17, 19.58], [1.1, 7.12, 19.58], [2.58, 1.87, 20.08], [5.15, 5.66, 20.51], [2.75, 7.5, 20.61], [2.74, 3.76, 20.58], [0.37, 1.87, 20.71], [2.94, 5.63, 21.1], [4.38, 3.38, 21.64], [4.47, 0.38, 21.64], [1.61, 3.36, 22.19], [1.63, 0.38, 22.2], [0.16, 5.63, 22.65], [3.21, 1.83, 22.92], [5.58, 7.43, 23.38], [5.43, 3.84, 23.29], [2.45, 5.44, 23.27], [5.4, 1.9, 24.08], [3.87, 4.22, 24.59], [3.8, 7.1, 24.22], [2.54, 0.17, 44.63], [4.65, 5.57, 45.17], [3.84, 2.82, 45.05], [4.75, 4.04, 44.51], [3.54, 6.38, 44.31], [3.58, 1.57, 44.01], [1.21, 0.55, 43.37], [5.15, 1.29, 43.12], [2.33, 1.72, 42.8], [5.54, 4.01, 42.94], [3.77, 6.11, 42.64], [1.1, 6.64, 42.4], [5.33, 5.54, 42.15], [5.36, 2.61, 41.89], [2.56, 6.44, 41.5], [2.58, 1.84, 41.15], [3.91, 2.87, 40.91], [1.03, 2.39, 40.61], [2.91, 0.26, 40.52], [5.12, 5.22, 40.46], [2.35, 5.18, 40.37], [3.75, 4.3, 39.97], [0.93, 5.3, 39.41], [0.94, 2.43, 38.87], [2.59, 7.55, 38.85], [1.07, 6.78, 38.57], [2.34, 1.63, 38.29], [3.69, 4.03, 38.27], [0.93, 4.03, 38.26], [5.11, 1.63, 38.23], [3.83, 6.78, 37.96], [5.35, 7.55, 37.68], [3.7, 2.43, 37.66], [3.69, 5.3, 37.12], [0.94, 4.32, 36.56], [5.08, 5.2, 36.11], [2.33, 5.22, 36.09], [0.13, 0.23, 35.99], [3.8, 2.36, 35.93], [1.05, 2.89, 35.62], [5.32, 1.78, 35.32], [5.32, 6.44, 34.94], [2.56, 2.68, 34.79], [2.55, 5.54, 34.4], [3.82, 6.65, 34.11], [1.04, 6.12, 33.79], [2.9, 4.0, 33.74], [5.1, 1.46, 33.63], [2.32, 1.44, 33.61], [3.7, 0.56, 33.16], [0.93, 1.54, 32.61], [0.94, 6.19, 32.06], [2.59, 3.79, 32.05], [1.07, 3.02, 31.77], [2.34, 5.39, 31.49], [3.69, 0.26, 31.46], [0.93, 0.27, 31.46], [5.11, 5.39, 31.43], [3.83, 3.02, 31.15], [5.35, 3.79, 30.87], [3.7, 6.19, 30.86], [3.68, 1.54, 30.31], [0.94, 0.57, 29.75], [5.06, 1.42, 29.31], [2.32, 1.49, 29.27], [0.14, 3.99, 29.17], [3.82, 6.11, 29.15], [1.08, 6.65, 28.81], [5.33, 5.54, 28.53], [5.28, 2.67, 28.13], [2.6, 6.42, 28.0], [2.55, 1.79, 27.56], [3.82, 2.91, 27.25], [0.96, 2.26, 26.99], [2.99, 0.22, 26.99], [5.1, 5.28, 26.83], [2.37, 5.19, 26.81], [3.76, 4.33, 26.26], [0.96, 5.38, 25.85], [1.0, 2.43, 25.26], [2.68, 0.14, 25.32], [1.25, 6.76, 24.88], [2.45, 1.73, 24.9], [1.04, 4.07, 24.78]], "largest_force_eV_per_A": 0.073}, "notes_on_the_results": {"warnings": ["Si₃N₄'s bare levels, and so the dipole, are those of its partly filled plane, and may be far from a real surface's. So may the line-up, where the crystals hardly bond.", "Alone, the slab of Si₃N₄ has rearranged, moving an atom of N by 1.2 Å. Its bare levels are that slab's, and the work is measured against it."]}, "run_times": ["structure search with the learned potential PET-MAD and D3 (154 atoms): 537 s on 16 vCPUs (AMD EPYC).", "r²SCAN+rVV10 potentials and edges of a bulk crystal in our DFT code, 2 runs (20 to 28 atoms): 8 to 12 s each on 16 vCPUs (AMD EPYC).", "HSE06 band edges of a bulk crystal in our DFT code, 2 runs (20 to 28 atoms): 12 to 19 s each on 16 vCPUs (AMD EPYC).", "r²SCAN+rVV10 relaxation of a slab in our DFT code, 3 runs (70 to 154 atoms): 36 to 852 s each on 16 vCPUs (AMD EPYC, Intel Xeon).", "r²SCAN+rVV10 single point of a slab in our DFT code, 3 runs (70 to 154 atoms): 36 to 279 s each on 16 vCPUs (AMD EPYC, Intel Xeon)."]}